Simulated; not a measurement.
{"formula": "LiZn4P3", "space_group": "R-3m", "property": "Bader charges", "method": {"name": "r²SCAN, with Bader's analysis of the density", "program": "our DFT code", "known_error": "In our tests on over 100 crystals, our DFT code's and VASP's mean charges of an element differed by 0.01 e in the median, and by about 0.3 e at most, in perchlorates, where our DFT code's match a calculation with all the electrons."}, "notes": ["Sites are numbered by element in the order of the structure's list, and are given only where an element's atoms differ by 0.05 e or more.", "A Bader charge is not an oxidation state: in a salt it's usually smaller, and in an alloy it also counts how the atoms share the space.", "Our own script averages the atoms' charges, and gives any maximum of the density on a bond between two like atoms of a non-metal or metalloid to those atoms."], "structure": {"cell": {"a": 3.974, "c": 30.449}, "sites": [["Li", "3a", 0, 0, 0], ["Zn", "6c", 0, 0, 0.2004], ["Zn", "6c", 0, 0, 0.3987], ["P", "3b", 0, 0, 0.5], ["P", "6c", 0, 0, 0.2782]], "relaxed_in": "r²SCAN", "starting_structure": "a guess, made by putting other elements into another crystal's structure, and relaxing or resizing it with learned potentials"}, "values": {"mean_charges_e": {"Li": 0.9, "Zn": 0.65, "P": -1.17}, "charges_of_unlike_sites_e": {"Zn1": 0.69, "Zn2": 0.61}, "mean_basin_volumes_Å3": {"Li": 3.9, "Zn": 14.3, "P": 26.0}}, "ground_state": {"method": "r²SCAN", "program": "our DFT code", "energy_above_hull_meV_per_atom": 31, "magnetic_order": "none"}, "notes_on_the_results": {"notes": ["The remaining notes are on the crystal's structure and ground state.", "At its size, the gap in r²SCAN is typically 20 to 40% too narrow, by our tests, and can be under half the real one."]}, "run_times": {"this_property": ["Our DFT code, r²SCAN single point with Bader charges (8 atoms, 338 k-points): 20 s on 4 vCPUs (Intel Xeon)."]}}